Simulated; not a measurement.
{"reaction": "Ni(CO)3 + N2O → NiO(CO)3 + N2", "what": "Oxidation in the gas: N2O gives its O to the metal.", "about": "One reaction of two uncharged molecules in the gas. The first is a precursor for atomic layer or chemical vapour deposition, a fragment of one or the product of its earlier exchanges, and the other a co-reactant, etchant, by-product or radical that it may meet. Such reactions run where doses overlap, and are only analogues of those on a surface. The reaction was listed by rule, so the same pair may react faster in another way, and its molecules may never have been made. Each is taken as a monomer, though some, such as BH3 and many of Al's, dimerise. Formulas show which atoms are joined, and no multiple bonds.", "method": {"program": "PySCF 2.15.1, in Gaussian basis sets with density fitting. Elements beyond Kr have scalar-relativistic core potentials, and lighter ones no relativity.", "search": "The learned potential OrbMol-v2 searched each molecule's shapes, conformers and spins. It sought the path from random guesses with the bonds half made, and by drawing the free molecules together, and followed each saddle down on both sides. Isomers of one complex are taken to interconvert freely.", "structures": "The lowest few forms of each molecule and the lowest path's saddles were relaxed in ωB97X-D3(BJ), in def2-TZVP with def2-SVP on C and H. So were that path's intermediates, and the reactants' complex and the deepest one where the potential binds them by over 34 kJ/mol, in one whole spin. That functional also gave the harmonic vibrations (by finite differences), the dipoles, the Mayer bond orders and the Hirshfeld charges, whose free atoms are spherical, spin-restricted Hartree–Fock ones.", "energies": "Single points on those structures in def2-TZVPD, with no counterpoise correction. ωB97M-V is the main method, and each molecule has the spin that is lowest in it. Open shells are unrestricted, and so is a singlet saddle, pair's complex or molecule with a partly filled d shell, where ωB97X-D3(BJ) finds that lower. Those states were tested for stability only in that functional, from which the others start. The d⁰ molecules of Cr, Ru and Os were tested too, unless a doubt says otherwise, but are taken as open shells only where all four functionals prefer that by 8 kJ/mol or more, since exact exchange favours it. Other singlet molecules are restricted and untested. r²SCAN has no exact exchange, and usually puts barriers too low. Spin–orbit coupling is left out, but for the levels of free O, OH and halogen atoms, which are from separate first-order PBE0 runs in our DFT code.", "CCSD(T)": "On restricted Hartree–Fock orbitals with a frozen core, in def2-TZVPP, plus MP2's change on going to def2-QZVPP. It isn't extrapolated to a complete basis. Transition metals' outer s and p shells, and the d shells of Ga to Br and In to I, are correlated in these valence bases with no counterpoise correction, which overbinds their saddles and complexes (by up to 26 kJ/mol, or 39%, in a few tests in MP2).", "thermal_terms": "Ideal gases at 1 bar, of rigid rotors with unscaled harmonic vibrations, each in one conformer. The entropy of modes under about 100 cm⁻¹ is damped by Grimme's formula. All the methods share these terms."}, "known_errors": ["Against measurements on small molecules, ωB97M-V missed three of our five marks. Its reaction enthalpies are off by 7 kJ/mol on average (8%) in 27 cases with no transition metal, which passed, and by 20 (24%) in 14 with one, which missed. Its 16 rates of abstraction are off threefold on average, which passed. Its 12 other rates are off twentyfold, and their changes between like cases by 106%, which missed. The worst are its only two of transition metals: Ti(NMe2)4 with NH3 is ten million times too slow, for no known reason, and Fe(CO)4 with H2, which changes spin, 20,000 times too fast. Its 20 activation energies are off by 7 kJ/mol (42%), which missed. In that order CCSD(T), which lacks that Ti case, is off by 6%, 16%, elevenfold, eightfold and 21%. Four more cases have no calculated rate. Nearly all the rates are of silanes and germanes, and none is of Mo, W, Ru, Rh or Ir, nor of an exchange between centres, a silylation, an addition to an oxo or a transfer of O.", "In 47 random cases with a rate, most of them small, a separate search from other random starts gave one over ten times higher in 1 (2%), by 300,000 times, and over ten times lower in 2.", "DFT refines only the potential's lowest saddle for a stage, unless that fails. "], "molecules": {"Ni(CO)3": {"spin": "singlet", "charges_e": ["Ni -0.04"], "dipole_D": 0.0, "symmetry_number": 6}, "N2O": {"spin": "singlet", "reacting_bonds": ["N–O 1.18 Å, order 1.74"], "charges_e": ["N +0.22"], "dipole_D": 0.16, "symmetry_number": 1}, "NiO(CO)3": {"spin": "triplet", "other_spins_over_it_kJ_mol": {"singlet, as one determinant that mixes spins (⟨S²⟩ is 1.01 in ωB97M-V), so the pure spin's gap can be twice this": {"ωB97M-V": 33.1, "PW6B95-D3(BJ)": 35.9, "PBE0-D3(BJ)": 37.6, "r²SCAN-D4": 53.4}}, "reacting_bonds": ["Ni–O 1.70 Å, order 1.46"], "charges_e": ["Ni +0.05"], "dipole_D": 3.56, "symmetry_number": 3}, "N2": {"spin": "singlet", "dipole_D": 0.0, "symmetry_number": 2}}, "reaction_enthalpy_at_298_K_kJ_mol": {"ωB97M-V": -21.2, "PW6B95-D3(BJ)": 0.9, "PBE0-D3(BJ)": 18.1, "r²SCAN-D4": 5.7, "CCSD(T)": -63.5, "range": "81.6 kJ/mol, 373% of their mean size", "signs": "differ"}, "of_which_zero_point_kJ_mol": -11.9, "reaction_entropy_at_298_K_J_mol_K": 26.5, "ωB97M-V_reaction_free_energy_at_1_bar_kJ_mol": {"100 °C": -30.8, "200 °C": -33.3, "300 °C": -35.8, "400 °C": -38.5}, "doubts": ["The singlet path has no rate, and may lie lower, so the real rate may be far higher than the one given.", "N2O's saddles are easily missed. In 49 such reactions of carbonyls, half as many tries again raised three rates (6%) by two to six powers of ten, so a far faster path may exist.", "Some of these results are doubtful; see the notes after them."], "notes_on_the_results": {"doubts": ["CCSD(T) is unsure for NiO(CO)3, whose T1 diagnostic is 0.092.", "In ωB97X-D3(BJ) NiO(CO)3 has a singlet form at least 245 kJ/mol lower, in which a new C–O bond has formed, so it may not last.", "The rate is the triplet path's, which the reactants in their lowest spins can reach only by a change of spin. That crossing wasn't calculated, and can make it far slower.", "Only one of the two searches found the lowest saddle on the potential, which isn't the one here, and it found no other near it. So this pair's saddles are easily missed, and a far lower one may exist.", "At 100 °C and 1 bar a complex's free energy in ωB97M-V is 190 kJ/mol under both the free reactants' and the products'. So once collisions have cooled it the pair can be held there, and the products may come far more slowly than this rate, which counts only free reactants."]}, "run_times": ["search over shapes, conformers and spins, with the learned potential OrbMol-v2, 4 runs (2 to 8 atoms): 12 to 31 s each on 4 vCPUs (AMD EPYC, Intel Xeon).", "ωB97X-D3(BJ) relaxations and vibrations, and single points in four functionals, in PySCF (7 atoms): 214 s on 8 vCPUs (Intel Xeon).", "ωB97X-D3(BJ) relaxations and vibrations, and single points in four functionals, in PySCF, 2 runs (2 to 3 atoms): 9 to 39 s each on 4 vCPUs (AMD EPYC).", "ωB97X-D3(BJ) relaxations and vibrations, and single points in four functionals, in PySCF (8 atoms): 4,057 s on 16 vCPUs (Intel Xeon).", "search for a reaction's path, with the learned potential OrbMol-v2, 6 runs (10 atoms): 416 to 1,036 s each on 16 vCPUs (AMD EPYC).", "ωB97X-D3(BJ) relaxation of a complex, its vibrations, and single points in four functionals, in PySCF, 2 runs (10 atoms): 858 to 1,047 s each on 8 vCPUs (AMD EPYC).", "ωB97X-D3(BJ) saddle search and vibrations, and single points in four functionals, in PySCF, 4 runs (10 atoms): 3,994 to 10,923 s each on 8 vCPUs (AMD EPYC, Intel Xeon).", "ωB97X-D3(BJ) single points along a path, in PySCF (10 atoms): 459 s on 8 vCPUs (AMD EPYC).", "CCSD(T) in a triple-zeta basis, and MP2 in that and a quadruple-zeta one, in PySCF, 3 runs (7 to 10 atoms): 369 to 10,502 s each on 16 vCPUs (AMD EPYC, Intel Xeon).", "CCSD(T) in a triple-zeta basis, and MP2 in that and a quadruple-zeta one, in PySCF, 2 runs (10 atoms): 14,439 to 20,558 s each on 32 vCPUs (AMD EPYC, Intel Xeon).", "CCSD(T) in a triple-zeta basis, and MP2 in that and a quadruple-zeta one, in PySCF, 2 runs (2 to 3 atoms): 11 to 19 s each on 4 vCPUs (AMD EPYC)."]}